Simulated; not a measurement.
{"material": "Pnma Sr₂Sn(100) on Fm-3m Cs₂SnCl₆(100)", "family": "junctions of semiconductors and insulators", "design": {"substrate": "Cs2SnCl6", "film": "Sr2Sn", "fit": 1}, "method": "One abrupt interface between two stoichiometric slabs in vacuum, at 0 K, with the film strained to the substrate. Indices are on the axes of each space group's standard setting. Each crystal was relaxed beforehand in r²SCAN+rVV10 in VASP. The learned potential PET-MAD ranked its faces and endings, and with D3 chose the arrangement, and but for magnetic metals and some other magnets set the film's thinning and inner displacements and each slab's far face, which DFT holds as they are. r²SCAN+rVV10 in our DFT code (PAW, 480 eV, dipole correction) relaxed up to 6 Å on each side of the interface, and the same atoms of each slab alone, for up to three pairs of endings. The values are those of the pair with the highest work of separation less the cost of its two cuts, which is the potential's less what the bare slabs gain in DFT. Band edges are those of the unstrained bulk crystals in HSE06, plus any spin–orbit shift from r²SCAN in VASP, lined up by the atoms' potentials in each slab's middle, and followed to the interface along any field there.", "check_against_measurements": {"summary": "The valence offsets were compared with published measurements on 103 pairs, whatever face was measured, and the conduction offsets on 40, many of them derived from measured gaps. They were 0.91 and 0.93 eV off (root mean square). Half of the valence offsets were within 0.38 eV, but 19 missed by over 1 eV, and the worst by 3.9 eV. Sorted afterwards, those with a face that is said to be made neutral by a partly filled plane, or with a warning of a field, did no better than predicting no change, and those with a gap of over 6 eV were about 1.2 eV off. The work and the dipole are unchecked. About a fifth of the library was added after this comparison: most of its magnets, ordered alloys and semimetals, every crystal of over 24 atoms, and those with Pr, Nd or a noble gas.", "properties": {"valence offset": {"bar": "missed, with a mean error in a change of 0.92 eV, against a bar of 0.35 and 1.76 for predicting no change", "least_change_taken_as_resolved": "0.95 eV"}, "conduction offset": {"bar": "missed, with a mean error in a change of 0.70 eV, against a bar of 0.35 and 1.42 for predicting no change", "least_change_taken_as_resolved": "0.95 eV"}}}, "warnings": ["Nothing tests whether the two crystals would react, or whether this interface could be grown. Other faces, endings or oxygen contents can give very different values."], "caution": "Some of these results are doubtful; see the notes after them.", "substrate": {"formula": "Cs2SnCl6", "space_group": "Fm-3m", "lattice_lengths_A": [10.288, 10.288, 10.288], "face": "(100)", "cells_in_the_ending": 1, "outer_planes_before_relaxing": "CsCl, SnCl₄ at 2.6 Å", "hse06_gap_eV": 3.92, "r2scan_rvv10_gap_without_spin_orbit_coupling_eV": 3.06, "spin_orbit_coupling_included": true, "bare_ionisation_energy_eV": 6.6, "bare_electron_affinity_eV": 2.69}, "film": {"formula": "Sr2Sn", "space_group": "Pnma", "lattice_lengths_A": [8.388, 5.35, 10.078], "face": "(100)", "cells_in_the_ending": 1, "outer_planes_before_relaxing": "Sr, Sr at 1.1 Å, Sn₂ at 1.9 Å, Sr at 2.7 Å", "note": "The lattice lengths are the unstrained crystal's, and the bare levels the strained film's.", "hse06_gap_eV": 0.53, "r2scan_rvv10_gap_without_spin_orbit_coupling_eV": 0.47, "spin_orbit_coupling_included": true, "bare_ionisation_energy_eV": 2.26, "bare_electron_affinity_eV": 1.73}, "fit": "2 cells of Sr₂Sn(100) on 2 of Cs₂SnCl₆(100), with [010] along [001], in 105.8 Å² and 144 atoms; the film is strained by +2.1% and −3.9% in the plane and +0.9% along its normal", "values": {"valence_offset_eV": 2.91, "conduction_offset_eV": -0.49, "work_of_separation_J_per_m2": 0.35, "shortest_distance_across_A": 2.76, "interface_dipole_eV": -1.44, "alignment": "straddling (type I), with the lower conduction edge in Sr₂Sn and the higher valence edge in Sr₂Sn"}, "standard_errors": {}, "definitions": {"valence_offset_eV": "The film's valence edge less the substrate's.", "conduction_offset_eV": "The film's conduction edge less the substrate's.", "work_of_separation_J_per_m2": "The energy to part the interface into two relaxed slabs, with the film still strained.", "shortest_distance_across_A": "The shortest distance between an atom of the substrate and one of the film.", "interface_dipole_eV": "How far joining raises the film's levels against the substrate's, from where a common vacuum level puts them."}, "search": ["the learned potential PET-MAD, with D3's dispersion, relaxed 32 placings, and has a work of separation of 0.40 J/m² for this one", "Cs₂SnCl₆ ends, before relaxing and in one cell of its face, in CsCl, SnCl₄ at 2.6 Å", "Sr₂Sn ends, before relaxing and in one cell of its face, in Sr, Sr at 1.1 Å, Sn₂ at 1.9 Å, Sr at 2.7 Å"], "other_endings": [], "bonding": "shortest distance across 2.76 Å (Sr–Cl, the film's atom first); contacts within 1.17 times their covalent radii and 0.7 Å of both atoms' shortest: Sr–Cl 2.8 per nm² at 2.76–2.84 Å, Sr–Cs 0.9 per nm² at 4.65 Å", "structure": {"cell_A": [[7.274, 7.274, 0.0], [-7.274, 7.274, 0.0], [0.0, 0.0, 60.48]], "symbols": "Cs Cl Sn Cl Cl Cl Cl Cl Cs Cs Cl Sn Cl Cl Cl Cl Cl Cs Cs Cl Sn Cl Cl Cl Cl Cl Cs Cs Cl Sn Cl Cl Cl Cl Cl Cs Cs Cl Sn Cl Cl Cl Cl Cl Cs Cs Cl Sn Cl Cl Cl Cl Cl Cs Cs Cl Sn Cl Cl Cl Cl Cl Cs Cs Cl Sn Cl Cl Cl Cl Cl Cs Sr Sr Sn Sn Sr Sr Sr Sr Sn Sn Sr Sr Sr Sr Sn Sn Sr Sr Sr Sr Sn Sn Sr Sr Sr Sr Sn Sn Sr Sr Sr Sr Sn Sn Sr Sr Sr Sr Sn Sn Sr Sr Sr Sr Sn Sn Sr Sr Sr Sr Sn Sn Sr Sr Sr Sr Sn Sn Sr Sr Sr Sr Sn Sn Sr Sr Sr Sr Sn Sn Sr Sr", "substrate_atoms": 72, "positions_from_the_learned_potential_A": [[-3.64, 7.27, 6.75], [-3.64, 10.91, 6.56], [-3.64, 10.91, 9.02], [1.91, 5.37, 9.04], [-1.91, 9.17, 9.03], [-5.37, 9.17, 9.04], [5.36, 5.36, 9.03], [-3.63, 10.91, 11.48], [0.0, 3.64, 11.61], [-3.63, 7.27, 11.67], [7.27, 7.27, 11.78], [0.0, 0.0, 14.24], [-1.73, 9.01, 14.24], [1.73, 5.54, 14.24], [-1.73, 12.82, 14.24], [-5.54, 9.01, 14.24], [0.0, 0.0, 16.69], [-3.64, 7.27, 16.81], [0.0, 3.64, 16.81], [3.64, 3.64, 16.93], [3.64, 3.64, 19.38], [1.9, 5.37, 19.38], [-1.9, 9.18, 19.38], [-5.37, 9.18, 19.38], [-1.9, 12.65, 19.38], [-3.64, 10.91, 21.86], [0.01, 3.64, 21.83], [-3.64, 7.27, 21.91], [0.01, 14.45, 22.02], [7.2, 7.26, 24.41], [-1.72, 9.01, 24.63], [1.79, 5.59, 24.51], [5.47, 5.53, 24.7], [-5.53, 8.96, 24.58], [-0.02, 7.18, 27.1], [0.08, 3.64, 26.54], [3.63, 7.27, 6.75], [3.63, 10.91, 6.56], [3.64, 10.91, 9.02], [-5.36, 5.37, 9.04], [5.36, 9.17, 9.03], [1.91, 9.17, 9.04], [-1.91, 5.36, 9.03], [-3.63, 3.64, 11.48], [0.0, 10.91, 11.61], [3.64, 7.27, 11.67], [-0.0, 7.27, 11.78], [0.0, 7.27, 14.24], [-1.73, 1.73, 14.24], [1.73, 12.82, 14.24], [-1.73, 5.54, 14.24], [1.73, 9.01, 14.24], [0.0, 7.27, 16.69], [3.64, 7.27, 16.81], [0.0, 10.91, 16.81], [3.64, 10.91, 16.93], [3.64, 10.91, 19.38], [1.9, 12.65, 19.38], [-1.9, 1.9, 19.38], [1.9, 9.18, 19.38], [-1.9, 5.37, 19.38], [3.63, 10.92, 21.87], [0.0, 10.91, 21.89], [3.64, 7.28, 21.88], [0.03, 7.34, 22.03], [0.02, 7.3, 24.43], [5.47, 9.06, 24.47], [1.66, 12.84, 24.9], [-1.72, 5.57, 24.49], [1.75, 9.03, 24.66], [6.54, 7.67, 27.5], [-0.0, 10.8, 26.98], [-3.43, 6.92, 53.92], [0.93, 2.56, 53.48], [0.64, 13.76, 52.63], [-1.2, 4.7, 52.21], [2.96, 11.45, 51.44], [5.71, 8.69, 50.5], [-4.43, 7.92, 50.02], [-1.58, 5.07, 48.86], [2.53, 11.87, 48.07], [0.71, 2.77, 48.05], [0.24, 14.16, 47.25], [4.67, 9.72, 46.14], [-3.41, 6.91, 45.74], [1.02, 2.46, 44.63], [0.55, 13.85, 43.84], [-1.28, 4.76, 43.82], [2.83, 11.56, 43.01], [5.68, 8.73, 41.91], [-4.42, 7.9, 41.51], [-1.58, 5.07, 40.4], [2.53, 11.87, 39.6], [0.71, 2.77, 39.58], [0.24, 14.16, 38.79], [4.67, 9.72, 37.68], [-3.41, 6.91, 37.27], [1.02, 2.46, 36.17], [0.55, 13.85, 35.37], [-1.28, 4.76, 35.35], [2.83, 11.57, 34.55], [5.72, 8.72, 33.36], [-4.44, 7.93, 32.93], [-1.72, 5.15, 31.86], [2.45, 11.85, 31.17], [0.63, 2.88, 30.89], [0.39, 14.13, 29.93], [4.82, 9.28, 29.27], [0.2, 10.56, 53.92], [4.57, 6.2, 53.48], [-3.0, 10.13, 52.63], [2.43, 8.33, 52.21], [-0.68, 7.81, 51.44], [2.07, 5.05, 50.5], [-0.79, 11.56, 50.02], [2.06, 8.7, 48.86], [-1.11, 8.23, 48.07], [4.35, 6.41, 48.05], [-3.4, 10.52, 47.25], [1.03, 6.08, 46.14], [0.23, 10.55, 45.74], [4.65, 6.1, 44.63], [-3.09, 10.21, 43.84], [2.36, 8.4, 43.82], [-0.8, 7.92, 43.01], [2.04, 5.09, 41.91], [-0.79, 11.53, 41.51], [2.06, 8.7, 40.4], [-1.11, 8.23, 39.6], [4.35, 6.41, 39.58], [-3.4, 10.52, 38.79], [1.03, 6.08, 37.68], [0.23, 10.55, 37.27], [4.65, 6.1, 36.17], [-3.09, 10.21, 35.37], [2.36, 8.4, 35.35], [-0.81, 7.92, 34.57], [2.01, 5.06, 33.4], [-0.81, 11.58, 32.9], [2.01, 8.8, 32.04], [-1.12, 8.32, 31.28], [4.29, 6.41, 31.0], [-3.38, 10.42, 30.04], [1.11, 6.23, 29.48]], "relaxed_positions_A": [[-3.64, 7.27, 6.75], [-3.64, 10.91, 6.56], [-3.64, 10.91, 9.02], [1.91, 5.37, 9.04], [-1.91, 9.17, 9.03], [-5.37, 9.17, 9.04], [5.36, 5.36, 9.03], [-3.63, 10.91, 11.48], [0.0, 3.64, 11.61], [-3.63, 7.27, 11.67], [7.27, 7.27, 11.78], [0.0, 0.0, 14.24], [-1.73, 9.01, 14.24], [1.73, 5.54, 14.24], [-1.73, 12.82, 14.24], [-5.54, 9.01, 14.24], [0.0, 0.0, 16.69], [-3.64, 7.27, 16.81], [0.0, 3.64, 16.81], [3.64, 3.64, 16.93], [3.64, 3.64, 19.38], [1.9, 5.37, 19.38], [-1.9, 9.18, 19.38], [-5.37, 9.18, 19.38], [-1.9, 12.65, 19.38], [-3.63, 10.91, 21.83], [0.02, 3.57, 21.92], [-3.68, 7.27, 22.01], [0.03, 14.47, 22.05], [7.26, 7.24, 24.54], [-1.68, 8.98, 24.6], [1.78, 5.58, 24.49], [5.44, 5.37, 24.67], [-5.35, 9.08, 24.57], [0.03, 7.18, 27.09], [0.05, 3.57, 26.47], [3.63, 7.27, 6.75], [3.63, 10.91, 6.56], [3.64, 10.91, 9.02], [-5.36, 5.37, 9.04], [5.36, 9.17, 9.03], [1.91, 9.17, 9.04], [-1.91, 5.36, 9.03], [-3.63, 3.64, 11.48], [0.0, 10.91, 11.61], [3.64, 7.27, 11.67], [-0.0, 7.27, 11.78], [0.0, 7.27, 14.24], [-1.73, 1.73, 14.24], [1.73, 12.82, 14.24], [-1.73, 5.54, 14.24], [1.73, 9.01, 14.24], [0.0, 7.27, 16.69], [3.64, 7.27, 16.81], [0.0, 10.91, 16.81], [3.64, 10.91, 16.93], [3.64, 10.91, 19.38], [1.9, 12.65, 19.38], [-1.9, 1.9, 19.38], [1.9, 9.18, 19.38], [-1.9, 5.37, 19.38], [3.63, 10.92, 21.83], [0.01, 10.95, 21.98], [3.72, 7.27, 21.99], [0.04, 7.33, 21.99], [0.04, 7.28, 24.4], [5.4, 9.15, 24.47], [1.86, 12.68, 24.76], [-1.69, 5.58, 24.47], [1.76, 8.98, 24.6], [6.35, 7.69, 27.62], [0.06, 10.85, 26.83], [-3.48, 6.94, 53.96], [0.89, 2.57, 53.51], [0.59, 13.78, 52.66], [-1.25, 4.71, 52.24], [2.91, 11.46, 51.47], [5.67, 8.71, 50.53], [-4.47, 7.93, 50.05], [-1.62, 5.08, 48.89], [2.49, 11.88, 48.1], [0.67, 2.79, 48.08], [0.2, 14.18, 47.28], [4.63, 9.73, 46.17], [-3.45, 6.93, 45.77], [0.97, 2.48, 44.67], [0.5, 13.87, 43.87], [-1.32, 4.77, 43.85], [2.79, 11.57, 43.05], [5.64, 8.75, 41.94], [-4.47, 7.91, 41.54], [-1.62, 5.08, 40.43], [2.49, 11.88, 39.64], [0.67, 2.79, 39.61], [0.2, 14.18, 38.82], [4.63, 9.73, 37.71], [-3.45, 6.93, 37.31], [0.97, 2.48, 36.2], [0.5, 13.87, 35.4], [-1.32, 4.77, 35.38], [2.78, 11.6, 34.57], [5.71, 8.7, 33.39], [-4.5, 8.02, 32.96], [-1.72, 5.12, 31.91], [2.44, 11.84, 31.16], [0.63, 2.9, 30.95], [0.36, 14.16, 29.94], [4.74, 9.32, 29.29], [0.16, 10.57, 53.96], [4.52, 6.21, 53.51], [-3.04, 10.14, 52.66], [2.39, 8.35, 52.24], [-0.72, 7.83, 51.47], [2.03, 5.07, 50.53], [-0.83, 11.57, 50.05], [2.02, 8.72, 48.89], [-1.15, 8.25, 48.1], [4.31, 6.43, 48.08], [-3.44, 10.54, 47.28], [0.99, 6.1, 46.17], [0.18, 10.57, 45.77], [4.61, 6.12, 44.67], [-3.13, 10.23, 43.87], [2.32, 8.41, 43.85], [-0.84, 7.94, 43.05], [2.0, 5.11, 41.94], [-0.83, 11.55, 41.54], [2.02, 8.72, 40.43], [-1.15, 8.25, 39.64], [4.31, 6.43, 39.61], [-3.44, 10.54, 38.82], [0.99, 6.1, 37.71], [0.18, 10.57, 37.31], [4.61, 6.12, 36.2], [-3.13, 10.23, 35.4], [2.32, 8.41, 35.38], [-0.86, 7.95, 34.62], [2.01, 5.04, 33.44], [-0.91, 11.61, 32.91], [1.99, 8.76, 32.07], [-1.2, 8.34, 31.31], [4.23, 6.42, 31.07], [-3.41, 10.43, 29.89], [1.09, 6.18, 29.47]], "largest_force_eV_per_A": 0.074}, "notes_on_the_results": {"known_limit": "An outer plane is only partly filled on Cs₂SnCl₆(100) (which keeps CsCl of a plane of Cs₂Cl₂). Such a face's bare levels may be far from a real surface's, and so may the line-up where the crystals hardly bond. The comparison with measurements didn't count these among its partly filled polar planes. The crystals have begun to react or mix, which the values include, where atoms have lost at least half of their shortest bonds to their own crystal and are bonded to the other: 1 Cl of Cs₂SnCl₆ (from Sn to Sr). Our DFT code often warns that a k-mesh, which is shifted off Γ, lacks the crystal's symmetry. For 107 bulk crystals with that warning, the HSE06 gaps were within 0.1 eV of VASP's. Its effect on the slabs is untested.", "warnings": ["The slab of Sr₂Sn carries a field, by which its levels are put 0.13 eV higher at the interface than in its middle. The values are less sure for that.", "The joined cell has next to no gap in r²SCAN, so the offsets depend on how the states there are filled.", "The joined cell has rearranged, moving an atom of Cl in Cs₂SnCl₆ by 1.2 Å, and another search could end elsewhere."]}, "run_times": ["structure search with the learned potential PET-MAD and D3 (144 atoms): 318 s on 16 vCPUs (AMD EPYC).", "r²SCAN+rVV10 potentials and edges of a bulk crystal in our DFT code, 2 runs (9 to 12 atoms): 5 to 6 s each on 16 vCPUs (AMD EPYC).", "HSE06 band edges of a bulk crystal in our DFT code, 2 runs (9 to 12 atoms): 10 to 15 s each on 16 vCPUs (AMD EPYC, Intel Xeon).", "r²SCAN+rVV10 relaxation of a slab in our DFT code, 3 runs (72 to 144 atoms): 34 to 701 s each on 16 vCPUs (AMD EPYC, Intel Xeon).", "r²SCAN+rVV10 single point of a slab in our DFT code, 3 runs (72 to 144 atoms): 37 to 216 s each on 16 vCPUs (AMD EPYC, Intel Xeon)."]}